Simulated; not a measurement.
{"formula": "FrLiPbO3", "space_group": "P2_1/m", "property": "effective masses", "method": {"name": "r²SCAN without spin–orbit coupling or phonons, as the bare bands' conductivity masses, averaged over each edge's carriers at 300 K", "program": "The DFT code and BoltzTraP2 26.3.1"}, "notes": ["A carrier's mass is the harmonic mean over directions.", "The distance to the next band is the least at one k-point, among the states within 0.1 eV of the edge.", "Spin–orbit coupling on its heavy atoms can change the masses markedly.", "Coordinates of k are in the reciprocal axes of the conventional cell.", "The remaining notes are on the crystal's structure and ground state.", "Nearly all the compounds of Fr from which the hull is built are copies of like elements' compounds, so a missing competing phase is likelier than usual.", "The gap in r²SCAN is typically 20 to 30% too narrow, by our tests."], "caution": "Some of these results are doubtful; see the notes after them.", "values": {"electron_mass_mₑ": 0.4, "electron_masses_by_direction_mₑ": {"along b": 0.37, "normal to the bc plane": 0.39, "along c": 0.46}, "electron_density_of_states_mass_mₑ": 0.39, "effective_density_of_conduction_states_at_300_K_per_cm3": 6.1e+18, "conduction_bottom_at": "Γ", "distance_to_the_next_conduction_band_eV": 1.43, "hole_mass_mₑ": 3.6, "hole_masses_by_direction_mₑ": {"at 4° from c": 1.9, "along b": 3.7, "at 4° from the normal to the bc plane": 25}, "hole_density_of_states_mass_mₑ": 6.4, "effective_density_of_valence_states_at_300_K_per_cm3": 4.1e+20, "valence_top_at": "near k = (0, 0.22, 0)", "distance_to_the_next_valence_band_eV": 0.07}, "structure": {"cell": {"a": 7.892, "b": 3.549, "c": 8.249, "beta": 113.99}, "sites": [["Fr", "2e", 0.2311, 0.25, 0.2711], ["Li", "2e", 0.0789, 0.25, 0.5948], ["Pb", "2e", 0.6851, 0.25, 0.1469], ["O", "2e", 0.1443, 0.25, 0.8553], ["O", "2e", 0.5154, 0.25, 0.865], ["O", "2e", 0.8247, 0.25, 0.4239]], "relaxed_in": "r²SCAN", "starting_structure": "a guess, made by putting other elements into another crystal's structure, with its cell estimated from like compounds, by learned potentials and a fit to DFT's volumes"}, "ground_state": {"method": "r²SCAN", "program": "dft", "energy_above_hull_meV_per_atom": 12, "magnetic_order": "none"}, "notes_on_the_results": {"on_the_method": {"known_error": "We have no test on bands as narrow as its holes', whose masses depend strongly on the functional, and whose real carriers often hop as small polarons, while in our tests the electrons' masses of 12 semiconductors were 8% off HSE06's."}}, "run_times": {"this_property": ["r²SCAN single point with band energies, 2 runs (12 atoms, 48 k-points): 15 s (bands at 1 k-point) and 38 s (bands at 72 k-points) on 4 vCPUs (Intel Xeon).", "r²SCAN single point with band energies, 4 runs (12 atoms, 48 k-points): from 25 s (bands at 320 k-points) to 34 s (bands at 291 k-points) on 16 vCPUs (Intel Xeon), summing to 2.0 min.", "BoltzTraP2, band interpolation and Boltzmann transport (12 atoms, 7 bands, 584 irreducible k-points): 7 s on 4 vCPUs (Intel Xeon).", "Together these used 35 vCPU-minutes."]}}